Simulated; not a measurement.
{"subject": "Segregation of Sc to the Σ3 (111)[1-10] symmetric tilt boundary of Cu (fcc)", "series": ["Guests at the Σ3 (111)[1-10] symmetric tilt boundary of Cu (fcc), in which the guest changes", "Sc at the grain boundaries of Cu (fcc), in which the boundary changes", "Sc at the Σ3 (111)[1-10] symmetric tilt boundary of fcc metals, in which the host changes"], "method": "Plane-wave PAW r²SCAN, at a cutoff of 450 eV, with no spin–orbit coupling, zero-point energy or entropy. The periodic cell has 144 sites and one guest for every 0.66 nm² of the boundary, 8.8 Å from its images. Its size is fixed, and its second boundary, whose atoms are held, is 12.4 Å away. The learned potential PET-MAD proposed forms at the boundary from 15 starts. r²SCAN relaxed 2 of those forms, mostly the likeliest to be lowest. The perfect crystal, in a cell of 108 sites, was searched likewise. The starts had the guest both on sites and in holes, and an atom that it replaces goes to the perfect crystal. A guest beside a vacancy wasn't tried, and a large one may lie lower there. Relaxations ran to 0.015 eV/Å, looser than the program's default, on 6 k-points with a Gaussian smearing of 0.25 eV. Each energy is a single point on 35 k-points, at a smearing of 0.15 eV, with a search for lower electronic states, extrapolated to no smearing. In those the program solves a few k-points and interpolates to the rest, which isn't its default, and the search's trials take a coarser mesh. The other cells' meshes are about as dense. The other methods are such single points on r²SCAN's lowest structures, scaled to their own volume of Cu: PBEsol (360 eV, lengths × 0.9964) and RPBE (360 eV, lengths × 1.0269). Neighbours are an element's atoms up to 1.25 times as far as its nearest. A segregation energy is a form's energy less that of the guest's lowest form in the perfect crystal, so a negative one means that the boundary binds it. Whether the guest would dissolve or precipitate isn't tested.", "known_errors": "In our tests on 14 cases in metals, twice the area moved the lowest segregation energy by 0.04 eV on average (6% of the mean size, and at most 0.20 eV), and the change in the work of separation by 0.05 eV on average (5% of the mean size, and at most 0.39 eV). Harder searches on other potentials found a form over 0.05 eV lower, in the bulk or at the boundary, in none of 40 random cases, and on the faces in 1 of 40.", "lab_check": "This sort missed its lab check, of segregation energies in metals. Differences between guests' enthalpies in one metal were off by 0.43 eV, or 139% of their measured size. The median of three of our higher-energy boundaries stood for a polycrystal. Ours is the lowest site's energy at 0 K, while a measurement is made hot, and averages over many sites.", "clean_boundary": {"method": "r²SCAN", "crystal": "fcc", "sigma": 3, "disorientation_deg": 60.0, "energy_J_m2": 0.024, "excess_volume_A": -0.0, "work_of_separation_J_m2": 3.15, "roomiest_hole_radius_A": 1.79, "roomiest_hole_radius_in_the_bulk_A": 1.79, "repeat_in_coincidence_cells": 1, "found_by": "A search of 3,379 trials on interatomic potentials, ranked by the learned PET-MAD, varied the grains' slide, the boundary's number of atoms and its repeat, at the crystal's composition. r²SCAN relaxed the lowest candidates, and this is the lowest of those that ended soundly, or the simplest that ties with it."}, "in_the_perfect_crystal": [{"form": "in place of Cu", "r²SCAN": {"site_without_the_guest": {"neighbours": "12 Cu at a mean 2.53 Å", "Voronoi_volume_A3": 11.4}, "guest_to_neighbours_A": {"Cu": [2.61, 2.61, 2.61, 2.61, 2.61, 2.61, 2.62, 2.62, 2.62, 2.62, 2.62, 2.62]}, "guest_Voronoi_volume_A3": 12.6, "largest_move_of_the_host_A": 0.09, "guest_Bader_charge_e": 1.51}}], "at_the_boundary": [{"form": "in place of Cu, 2.1 Å from the plane", "such_places_per_nm2": 36.13, "r²SCAN": {"site_without_the_guest": {"neighbours": "12 Cu at a mean 2.53 Å", "Voronoi_volume_A3": 11.4}, "guest_to_neighbours_A": {"Cu": [2.6, 2.6, 2.6, 2.6, 2.6, 2.6, 2.62, 2.62, 2.62, 2.63, 2.63, 2.63]}, "guest_Voronoi_volume_A3": 12.6, "largest_move_of_the_host_A": 0.12, "guest_Bader_charge_e": 1.51, "segregation_energy_eV": 0.05}}, {"form": "in place of Cu, on the plane", "such_places_per_nm2": 18.06, "r²SCAN": {"site_without_the_guest": {"neighbours": "12 Cu at a mean 2.53 Å", "Voronoi_volume_A3": 11.4}, "guest_to_neighbours_A": {"Cu": [2.6, 2.6, 2.6, 2.6, 2.6, 2.6, 2.63, 2.63, 2.63, 2.63, 2.63, 2.63]}, "guest_Voronoi_volume_A3": 12.7, "largest_move_of_the_host_A": 0.12, "guest_Bader_charge_e": 1.52}}], "lowest_form": {"segregation_energy_eV": {"r²SCAN": 0.05, "PBEsol": 0.05, "RPBE": 0.04}, "agreement": "In r²SCAN, PBEsol and RPBE the value is within 0.05 eV of zero."}, "cohesion": {"method": "The cell is parted at the weakest cut that was found for the clean boundary (others may be as weak) by 13 Å of vacuum, with a dipole correction, and relaxed. The change in the work of separation is the guest's energy on the faces less that in its lowest form at the boundary (Rice and Wang's measure), so a positive one strengthens it and a negative one embrittles it. This is ideal brittle parting, with no plasticity, and it matters only as far as the guest gathers there. r²SCAN relaxed 2 of the potential's forms on the faces.", "lab_check": "This sort passed its lab check, of the sign of a guest's effect on cohesion in metals. Most of those measurements are loose, and the size of the change is unchecked.", "with_the_guest_in_its_lowest_form_on_or_just_under_either_face": {"form": "in place of Cu, 0.6 Å beyond the outermost plane of a face", "r²SCAN": {"site_without_the_guest": {"neighbours": "9 Cu at a mean 2.52 Å"}, "guest_off_that_site_A": 0.56, "guest_to_neighbours_A": {"Cu": [2.65, 2.65, 2.65, 2.65, 2.65, 2.65, 2.92, 2.92, 2.93]}, "largest_move_of_the_host_A": 0.07, "guest_Bader_charge_e": 1.53, "change_in_work_function_eV": -0.51, "segregation_energy_eV": -0.55}, "change_in_work_of_separation_eV_per_guest": {"r²SCAN": -0.6, "PBEsol": -0.59, "RPBE": -0.29}, "at_this_coverage": {"r²SCAN": {"J_m2": -0.14, "percent_of_the_clean_work": -4.6}}, "agreement": "The methods agree on the sign. In r²SCAN, PBEsol and RPBE it lowers the work of separation of the boundary. They span 0.31 eV, or 52% of the largest."}, "with_the_guest_left_where_that_cut_finds_it": "the same form"}, "structure": {"about": "The lowest form at the boundary, relaxed in r²SCAN, in Å, from the guest outwards. The boundary is normal to z.", "cell": [[7.585, -4.379, 0.0], [7.585, 4.379, 0.0], [0.0, 0.0, 24.772]], "atoms": "Sc 0.00 0.00 0.00; Cu -1.30 2.25 -0.01; Cu -2.60 0.00 -0.01; Cu 1.30 -2.25 -0.01; Cu 2.60 0.00 -0.01; Cu 1.30 2.25 -0.01; Cu -1.30 -2.26 -0.01; Cu 1.31 -0.76 2.13; Cu -0.01 1.52 2.13; Cu -1.32 -0.75 2.13; Cu -1.30 0.75 -2.15; Cu 1.31 0.75 -2.15; Cu 0.01 -1.51 -2.15; Cu 2.50 1.45 2.06; Cu 0.00 -2.89 2.06; Cu 0.00 2.89 -2.08; Cu -2.50 -1.45 -2.08; Cu -2.51 1.45 2.06; Cu 2.51 -1.45 -2.08; Cu 0.00 0.00 4.15; Cu 0.00 4.38 -0.01; Cu -3.79 -2.19 -0.01; Cu 3.79 -2.19 -0.01; Cu 3.81 -0.74 2.07; Cu -3.81 -0.74 2.07; Cu -3.80 0.74 -2.09; Cu 3.81 0.74 -2.09; Cu 0.01 1.45 -4.17; Cu -1.26 -0.73 -4.17; Cu 1.27 -0.74 -4.17; Cu 1.28 2.20 4.16; Cu -1.26 -2.21 4.16; Cu -1.27 2.20 4.16; Cu -2.54 0.01 4.16; Cu 2.54 0.01 4.16; Cu 1.27 -2.21 4.16; Cu -5.06 0.00 -0.01; Cu 5.06 0.00 -0.01; Cu -2.54 1.47 -4.18; Cu 2.56 1.47 -4.18; Cu 0.01 -2.95 -4.18; Cu 5.04 1.45 2.07; Cu -5.03 -1.46 -2.09; Cu -5.04 1.45 2.07; Cu 5.04 -1.45 -2.09; Cu -1.26 3.63 -4.15; Cu -3.78 -0.73 -4.15; Cu 1.27 3.64 -4.15; Cu -2.51 -2.92 -4.15; Cu 3.79 -0.73 -4.15; Cu 0.00 4.37 4.13; Cu -3.79 -2.19 4.13; Cu 3.79 -2.19 4.14; Cu 0.01 -0.01 -6.23; Cu -1.26 0.73 6.20; Cu 1.27 0.73 6.20; Cu 0.01 -1.47 6.20; Cu -5.05 0.00 4.14; Cu 5.06 0.00 4.14; Cu 6.32 -0.71 2.07; Cu -6.33 -0.71 2.07; Cu -6.32 0.71 -2.09; Cu -5.06 1.46 -4.15; Cu 6.33 0.71 -2.09; Cu -2.52 -0.01 -6.22; Cu -1.25 2.18 -6.22; Cu 1.28 2.18 -6.22; Cu -1.25 -2.20 -6.22; Cu 2.54 -0.01 -6.22; Cu 1.28 -2.20 -6.22; Cu 0.01 2.91 6.20; Cu -2.52 -1.46 6.20; Cu 2.53 -1.46 6.20; Cu -2.53 2.92 6.21; Cu -3.79 0.73 6.21; Cu 3.80 0.73 6.20; Cu 0.01 4.36 -6.22; Cu -3.77 -2.19 -6.22; Cu -3.79 2.19 -6.22; Cu -5.04 -0.01 -6.21; Cu 5.07 -0.01 -6.21; Cu -5.04 -1.46 6.20; Cu 0.01 1.45 8.26; Cu -1.25 -0.74 8.26; Cu 1.27 -0.74 8.26; Cu -1.25 0.72 -8.28; Cu 0.02 -1.47 -8.28; Cu 1.28 0.72 -8.28; Cu -2.52 1.45 8.26; Cu 2.54 1.46 8.26; Cu 0.01 -2.93 8.26; Cu -2.51 -1.47 -8.28; Cu 0.02 2.91 -8.28; Cu 2.54 -1.47 -8.28; Cu -6.32 0.72 6.20; Cu 6.33 0.72 6.20; Cu -1.25 3.64 8.26; Cu -3.78 -0.73 8.26; Cu 1.27 3.64 8.26; Cu -2.52 -2.92 8.26; Cu 3.80 -0.73 8.26; Cu -3.77 0.72 -8.27; Cu -2.51 2.91 -8.27; Cu 3.81 0.72 -8.27; Cu -5.05 1.46 8.26; Cu -5.04 -1.47 -8.27; Cu 0.01 -0.01 10.32; Cu -6.30 0.72 -8.28; Cu 0.02 1.44 -10.34; Cu -1.24 -0.74 -10.34; Cu 1.29 -0.74 -10.34; Cu 6.34 0.72 -8.27; Cu -2.51 -0.01 10.32; Cu -1.25 2.18 10.32; Cu 1.28 2.18 10.32; Cu -1.25 -2.20 10.32; Cu 2.54 -0.01 10.32; Cu 1.28 -2.20 10.32; Cu -2.50 1.44 -10.34; Cu 0.02 -2.93 -10.34; Cu 2.55 1.45 -10.34; Cu -1.24 3.63 -10.34; Cu -3.77 -0.74 -10.34; Cu -2.50 -2.93 -10.34; Cu 3.82 -0.74 -10.34; Cu -3.78 2.18 10.32; Cu 0.01 4.37 10.32; Cu -3.78 -2.20 10.32; Cu -5.04 -0.01 10.32; Cu 5.07 -0.01 10.32; Cu -5.03 1.44 -10.34; Cu -6.30 -0.74 -10.34; Cu -1.25 0.72 12.37; Cu 1.28 0.72 12.37; Cu 0.02 -1.47 12.37; Cu -2.51 -1.47 12.37; Cu 0.02 2.91 12.37; Cu 2.55 -1.47 12.37; Cu -3.77 0.72 12.37; Cu -2.51 2.91 12.37; Cu 2.55 2.91 12.37; Cu 3.81 0.72 12.37; Cu -6.30 0.72 12.37; Cu 6.34 0.72 12.37"}, "run_times": ["relaxations with the learned potential PET-MAD, which propose the guest's sites, 3 runs (108 to 144 atoms): 121 to 133 s each on 16 vCPUs (AMD EPYC, Intel Xeon).", "r²SCAN relaxation, 8 runs (108 to 144 atoms): 95 to 509 s each on 8 vCPUs (AMD EPYC, Intel Xeon).", "r²SCAN single point, with a search for lower electronic states, in the DFT code, 4 runs (108 to 144 atoms): 354 to 921 s each on 16 vCPUs (AMD EPYC, Intel Xeon).", "PBEsol stresses of the perfect crystal, for its lattice, in the DFT code (1 atoms): 4 s on 16 vCPUs (AMD EPYC).", "PBEsol single point, with a search for lower electronic states, in the DFT code, 2 runs (108 atoms): 319 to 653 s each on 8 vCPUs (AMD EPYC).", "RPBE stresses of the perfect crystal, for its lattice, in the DFT code (1 atoms): 5 s on 16 vCPUs (AMD EPYC).", "RPBE single point, with a search for lower electronic states, in the DFT code, 2 runs (108 atoms): 466 to 595 s each on 8 vCPUs (AMD EPYC, Intel Xeon).", "r²SCAN single point, with a search for lower electronic states, in the DFT code, 3 runs (144 atoms): 51 to 91 s each on one H200.", "PBEsol single point, with a search for lower electronic states, in the DFT code, 3 runs (144 atoms): 30 to 35 s each on one H200.", "PBEsol single point, with a search for lower electronic states, in the DFT code (144 atoms): 351 s on 16 vCPUs (AMD EPYC).", "RPBE single point, with a search for lower electronic states, in the DFT code, 3 runs (144 atoms): 27 to 42 s each on one H200.", "RPBE single point, with a search for lower electronic states, in the DFT code (144 atoms): 362 s on 16 vCPUs (AMD EPYC).", "r²SCAN relaxation (144 atoms): 144 s on 16 vCPUs (AMD EPYC).", "r²SCAN relaxation, 3 runs (144 atoms): 17 to 19 s each on one H200."]}